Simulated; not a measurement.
{"material": "amorphous Ge₃₇Si₈Se₅₅", "family": "chalcogenide glasses", "design": {"Ge": 37, "As": 0, "Sb": 0, "Si": 8, "Ga": 0, "chalcogens": {"Se": 100}}, "nominal_atomic_percent": {"Ge": 37, "Si": 8, "Se": 55.0}, "method": "One small cell of this glass, which a learned potential quenched from the melt. r²SCAN-D3 in the DFT code relaxed the atoms without spin, in a cell whose volume the potential had set, and HSE06 was run on the result. A gap lies between a cell's highest filled and lowest empty levels at Γ. The gap without tail states leaves about four orbitals per hundred atoms out of each band. The formation energy is from the elements' crystals, with no correction. The quench is many orders of magnitude faster than any real melt's, and the glass has no hydrogen or pores, so a deposited film may be denser or lighter. This composition may crystallise or unmix when it is really melted. In tests r²SCAN-D3 lowered the potential's resting cells by 20 to 75 meV/atom, so the potential's structures are approximate.", "check_against_measurements": "None of these values has been checked against measurements.", "atoms_in_the_cell": {"Ge": 30, "Se": 44, "Si": 6}, "shows_crystalline_order": false, "formation_energy_ev_per_atom": -0.212, "r2scan_gap_ev": 1.006, "r2scan_gap_without_tail_states_ev": 1.811, "hse06_gap_ev": 1.375, "hse06_gap_without_tail_states_ev": 2.22, "relaxation": {"converged": true, "steps": 9, "energy_change_ev": -1.524, "largest_force_left_ev_per_angstrom": 0.042}, "structure_from_the_learned_potential": {"cubic_cell_side_angstrom": 13.071, "positions_angstrom": {"Ge": [[12.048, 11.79, 2.056], [4.821, 6.906, 9.306], [12.654, 1.387, 5.278], [8.957, 0.953, 3.44], [5.515, 13.069, 2.762], [11.539, 6.13, 1.417], [5.959, 3.787, 10.785], [7.504, 6.983, 11.197], [1.793, 5.269, 11.746], [5.496, 2.592, 5.623], [3.721, 1.482, 8.825], [9.324, 3.781, 12.112], [7.515, 7.22, 3.882], [4.371, 3.586, 3.471], [8.658, 10.419, 2.2], [6.825, 8.566, 8.507], [5.597, 11.244, 12.793], [12.94, 2.719, 1.649], [2.174, 4.704, 7.444], [2.616, 6.502, 0.841], [11.778, 1.124, 10.841], [0.549, 1.586, 12.528], [6.939, 5.062, 1.371], [10.338, 4.07, 3.217], [9.17, 2.007, 8.663], [3.727, 0.065, 12.11], [4.621, 5.793, 2.184], [1.625, 2.704, 6.0], [12.616, 7.897, 11.582], [5.258, 9.483, 2.757]], "Se": [[2.934, 8.339, 9.73], [5.995, 8.971, 0.586], [0.398, 10.255, 3.441], [8.643, 6.412, 0.332], [6.159, 0.934, 8.756], [2.366, 2.877, 11.621], [2.02, 6.83, 6.338], [12.083, 11.985, 10.005], [7.3, 12.475, 1.19], [12.986, 9.19, 8.258], [12.368, 5.352, 12.254], [10.367, 2.342, 5.164], [3.344, 12.096, 9.704], [3.853, 11.37, 2.935], [7.203, 6.851, 6.412], [11.563, 8.649, 0.744], [4.301, 1.805, 1.831], [9.345, 12.825, 7.645], [9.977, 7.576, 4.079], [12.783, 12.314, 6.352], [4.29, 7.561, 3.805], [3.473, 1.114, 6.225], [8.11, 4.861, 9.976], [2.032, 3.818, 3.941], [0.666, 5.402, 9.279], [9.353, 1.29, 11.12], [5.706, 10.457, 7.362], [10.318, 8.146, 10.638], [7.844, 4.244, 3.472], [7.065, 3.056, 13.051], [9.538, 9.551, 7.272], [6.641, 0.436, 4.846], [7.138, 9.954, 4.159], [11.889, 2.217, 8.617], [5.106, 6.038, 11.659], [10.81, 6.189, 7.425], [10.471, 2.349, 1.372], [0.328, 0.699, 3.062], [0.785, 6.542, 2.607], [6.947, 10.93, 10.76], [4.472, 4.718, 8.165], [1.53, 12.509, 12.922], [2.292, 8.884, 0.412], [10.124, 11.798, 3.803]], "Si": [[10.944, 8.193, 8.482], [1.353, 7.431, 8.401], [0.525, 8.708, 1.836], [5.588, 11.832, 9.171], [11.541, 13.044, 8.083], [9.38, 7.494, 6.255]]}}, "structure_relaxed_by_dft": {"cubic_cell_side_angstrom": 13.071, "positions_angstrom": {"Ge": [[12.171, 11.858, 2.041], [4.831, 6.753, 9.14], [12.708, 1.354, 5.27], [9.093, 1.049, 3.287], [5.38, 0.024, 2.804], [11.294, 6.257, 1.45], [6.037, 3.791, 10.826], [7.57, 7.074, 11.23], [1.631, 5.366, 11.731], [5.562, 2.503, 5.78], [3.879, 1.36, 8.942], [9.254, 3.847, 12.161], [7.607, 7.39, 3.655], [4.441, 3.478, 3.658], [8.554, 10.564, 1.879], [6.993, 8.231, 8.397], [5.495, 11.32, 12.676], [13.005, 2.786, 1.824], [1.989, 4.729, 7.442], [2.255, 6.055, 1.073], [11.846, 1.224, 10.997], [0.672, 1.673, 12.728], [6.943, 5.072, 1.53], [10.439, 4.103, 3.137], [9.244, 2.101, 8.65], [3.85, 0.154, 11.898], [4.55, 5.64, 2.283], [1.601, 2.749, 5.993], [12.543, 7.817, 11.563], [5.136, 9.459, 2.709]], "Se": [[3.009, 8.243, 9.664], [5.812, 9.088, 0.469], [0.35, 10.214, 3.479], [8.387, 6.708, 0.618], [6.266, 0.701, 8.615], [2.2, 2.979, 11.488], [1.867, 6.781, 6.248], [12.199, 12.064, 10.176], [7.086, 12.618, 1.112], [13.058, 9.264, 8.366], [12.218, 5.317, 12.315], [10.509, 2.36, 5.174], [3.464, 11.897, 9.687], [3.735, 11.361, 2.844], [7.317, 6.867, 6.219], [11.602, 8.803, 0.652], [4.106, 1.799, 1.943], [9.432, 12.889, 7.699], [10.089, 7.687, 3.943], [12.919, 12.385, 6.478], [4.405, 7.492, 3.866], [3.365, 1.179, 6.325], [8.212, 4.943, 10.019], [2.131, 4.004, 4.082], [0.481, 5.477, 9.158], [9.409, 1.438, 11.159], [5.792, 10.141, 7.403], [10.273, 8.252, 10.569], [7.963, 4.178, 3.54], [6.958, 3.143, 0.078], [9.695, 9.576, 7.123], [6.467, 0.387, 4.851], [7.165, 9.99, 3.907], [11.987, 2.231, 8.715], [5.076, 6.009, 11.515], [10.885, 6.242, 7.341], [10.571, 2.204, 1.438], [0.5, 0.686, 3.136], [0.436, 6.529, 2.835], [6.998, 10.844, 10.833], [4.227, 4.542, 8.186], [1.672, 12.574, 12.84], [2.284, 8.48, 0.555], [10.107, 11.796, 3.528]], "Si": [[11.0, 8.251, 8.432], [1.366, 7.477, 8.348], [0.477, 8.645, 1.9], [5.693, 11.616, 9.129], [11.599, 13.045, 8.217], [9.507, 7.545, 6.095]]}}, "run_times": ["a learned potential's quench at 0.5 K/ps in LAMMPS, 4 melts to a run, 4 runs (400 atoms): 4,541 to 6,387 s each on 4 vCPUs (AMD EPYC, Intel Xeon).", "a learned potential's quench of 6 small cells in LAMMPS (78 atoms): 339 s on 4 vCPUs (Intel Xeon).", "r²SCAN-D3 relaxation, 6 runs (78 to 82 atoms): 79 to 149 s each on 16 vCPUs (AMD EPYC).", "r²SCAN-D3 single point, 6 runs (78 to 82 atoms): 10 to 35 s each on 16 vCPUs (AMD EPYC, Intel Xeon).", "HSE06 single point, 6 runs (78 to 82 atoms): 24 to 70 s each on 16 vCPUs (AMD EPYC, Intel Xeon)."]}